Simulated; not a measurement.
{"formula": "YOAt", "space_group": "P4/nmm", "property": "Bader charges", "method": {"name": "r²SCAN+rVV10, with Bader's analysis of the density", "program": "our DFT code", "known_error": "In our tests on over 100 crystals, our DFT code's and VASP's mean charges of an element differed by 0.01 e in the median, and by about 0.3 e at most, in perchlorates, where our DFT code's match a calculation with all the electrons."}, "notes": ["A Bader charge is not an oxidation state: in a salt it's usually smaller, and in an alloy it also counts how the atoms share the space.", "Our own script averages the atoms' charges, and gives any maximum of the density on a bond between two like atoms of a non-metal or metalloid to those atoms.", "The values leave out spin–orbit coupling.", "The remaining notes are on the crystal's structure and ground state.", "Nearly all the compounds of At from which the hull is built are copies of like elements' compounds, so a missing competing phase is likelier than usual.", "Spin–orbit coupling, left out unless a result names it, is strong in At. In our r²SCAN tests it raised four astatides' formation energies by 0.2 eV per At atom, lowered KAtF₄'s by as much, and narrowed the astatides' gaps by up to 0.9 eV.", "The gap in r²SCAN+rVV10 is typically 20 to 30% too narrow, by our tests.", "With spin–orbit coupling a gap in r²SCAN+rVV10 is usually too narrow, so it needn't be nearer the real one than the gap without."], "structure": {"origin_choice": 2, "cell": {"a": 3.963, "c": 9.478}, "sites": [["Y", "2c", 0.25, 0.25, 0.1122], ["O", "2a", 0.75, 0.25, 0], ["At", "2c", 0.25, 0.25, 0.6761]], "relaxed_in": "r²SCAN+rVV10", "starting_structure": "a guess, made by putting other elements into another crystal's structure, with its cell estimated from like compounds, by learned potentials and a fit to DFT's volumes"}, "values": {"mean_charges_e": {"Y": 2.14, "O": -1.44, "At": -0.7}, "mean_basin_volumes_Å3": {"Y": 14.0, "O": 13.3, "At": 47.2}}, "ground_state": {"method": "r²SCAN+rVV10", "program": "our DFT code", "energy_above_hull_meV_per_atom": 0, "magnetic_order": "none"}, "run_times": {"this_property": ["Our DFT code, r²SCAN+rVV10 single point with Bader charges (6 atoms, 256 k-points): 10 s on 4 vCPUs (Intel Xeon)."]}}